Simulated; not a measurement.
{"formula": "Sc6GeTe2", "space_group": "Pnma", "property": "orbital make-up of the electronic states", "method": {"name": "r²SCAN, with Löwdin's projections of the states", "program": "our DFT code", "known_error": "In our tests on 61 crystals, our DFT code and VASP agreed within 0.05 eV on a centre and 1 point on a share nine times in ten, but another choice of orbitals often changes a share by 10 to 60% of itself, and typically moves a centre by 0.1 eV, or by 0.3 for an early metal's d and 0.7 for a metal's p."}, "notes": ["Our DFT code projects the states on free atoms' orbitals, made orthogonal by Löwdin's method, and our own script averages over energy, so counts and shares are approximate.", "A shell's centre is the mean energy of the middle 80% of its filled states, over all its element's atoms, and its marks are the means around their 10% and 90% points. Its count includes its share of the bonds, so a formally empty shell has one too.", "Energies are from the Fermi level, and states are counted down to −17 eV. A shell may have gaps between its marks, so its centre is a mean and needn't be a level. Weight in a distant band can pull a mark far out, and the centre too.", "Densities of states are of both spins, and are converged to about 5%, except beside narrow peaks and in dips. Those at the Fermi level are averaged over about 0.1 eV, so beside a steep edge they take in its tail.", "The rest of the states lies in shells that aren't named, such as most elements' outer s, or in no orbital, as between the atoms. Most metals' empty p shells aren't projected on, so their neighbours' counts and shares take in part of that weight.", "The d shell of Sc is wide enough to take in part of the neighbours' states, so its weight in the filled states and at the Fermi level can be too high.", "These states are calculated without spin–orbit coupling, which would split Te 5p."], "caution": "The crystal's structure or ground state is in some doubt; see the notes after the results.", "values": {"filled_shells": {"Sc 3d": {"electrons_per_atom": 1.9, "centre_eV": -1.46, "lower_mark_eV": -5.1, "upper_mark_eV": -0.2}, "Ge 4s": {"electrons_per_atom": 1.4, "centre_eV": -8.81, "lower_mark_eV": -9.2, "upper_mark_eV": -7.2}, "Ge 4p": {"electrons_per_atom": 3.5, "centre_eV": -2.52, "lower_mark_eV": -4.0, "upper_mark_eV": -1.4}, "Te 5s": {"electrons_per_atom": 1.7, "centre_eV": -12.6, "lower_mark_eV": -13.1, "upper_mark_eV": -11.2}, "Te 5p": {"electrons_per_atom": 4.6, "centre_eV": -4.33, "lower_mark_eV": -5.6, "upper_mark_eV": -2.7}}, "states_at_the_fermi_level_per_eV_per_atom": 0.64, "mean_states_per_eV_per_atom_in_ranges_from_the_fermi_level": {"−1.5 to 0 eV": 0.71, "−0.3 to 0 eV": 0.73, "0 to 0.3 eV": 0.75, "0 to 1.5 eV": 0.9}, "shares_at_the_fermi_level_percent": {"Sc 3d": 89, "Te 5p": 1, "Ge 4p": 1, "the rest": 9}, "states_at_the_fermi_level_per_eV_per_atom_of_its_element": {"Sc 3d": 0.85, "Ge 4s": 0.004, "Ge 4p": 0.06, "Te 5s": 0.004, "Te 5p": 0.037}}, "structure": {"cell": {"a": 19.594, "b": 3.975, "c": 10.627}, "sites": [["Sc", "4c", 0.0052, 0.25, 0.1075], ["Sc", "4c", 0.107, 0.25, 0.8309], ["Sc", "4c", 0.1546, 0.25, 0.5399], ["Sc", "4c", 0.2737, 0.25, 0.2517], ["Sc", "4c", 0.3626, 0.25, 0.5697], ["Sc", "4c", 0.4769, 0.25, 0.8798], ["Ge", "4c", 0.4234, 0.25, 0.1464], ["Te", "4c", 0.1236, 0.25, 0.2761], ["Te", "4c", 0.2375, 0.25, 0.9679]], "relaxed_in": "r²SCAN", "starting_structure": "a guess, made by putting other elements into another crystal's structure, and relaxing or resizing it with learned potentials"}, "ground_state": {"method": "r²SCAN", "program": "our DFT code", "energy_above_hull_meV_per_atom": 0, "magnetic_order": "antiferromagnetic", "kind_of_order_is_decided_in_this_method": false}, "notes_on_the_results": {"notes": ["Within 1.5 eV of the Fermi level the density of states, per eV and atom and averaged over about 0.1 eV, is highest (1.14) at −0.60 eV. Within 1.5 eV of the Fermi level it is lowest (0.23) at the lower end of that range.", "The remaining notes are on the crystal's structure and ground state.", "The magnetic order is undecided, since the lowest states are too close to rank with confidence. DFT often gives a metal weak moments that the real one lacks, so this one's may not be real."]}, "run_times": {"this_property": ["Our DFT code, r²SCAN single point with density of states (72 atoms, 81 k-points, 272-point k-mesh for the density of states, spin-polarised): 68 min on 32 vCPUs (AMD EPYC)."]}}